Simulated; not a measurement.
{"material": "Fm-3m LaSe(100) on C2/c Bi₂Se₃O₁₀(110)", "family": "metals on semiconductors and insulators", "design": {"substrate": "Bi2Se3O10", "film": "LaSe", "fit": 1}, "method": "One abrupt interface between two stoichiometric slabs in vacuum, at 0 K, with the film strained to the substrate. Indices are on the axes of each space group's standard setting. Each crystal was relaxed beforehand in r²SCAN+rVV10 in VASP. The learned potential PET-MAD ranked its faces and endings, and with D3 chose the arrangement, and but for magnetic metals and some other magnets set the film's thinning and inner displacements and each slab's far face, which DFT holds as they are. r²SCAN+rVV10 in our DFT code (PAW, 480 eV, dipole correction) relaxed up to 6 Å on each side of the interface, and the same atoms of each slab alone, for up to three pairs of endings. The values are those of the pair with the highest work of separation less the cost of its two cuts, which is the potential's less what the bare slabs gain in DFT. Band edges are those of the unstrained bulk crystals in HSE06, plus any spin–orbit shift, lined up by the atoms' potentials in each slab's middle, and followed to the interface along any field there. The spin–orbit shifts of Bi₂Se₃O₁₀ are HSE06's own, on that build. They're how far the whole zone's edges move, against the mean potential, when the coupling is turned on.", "check_against_measurements": {"summary": "The barriers were compared with published measurements on 249 pairs, whatever face was measured and with a pair's two barriers related by its measured gap, and were 0.45 eV off for electrons and 0.53 for holes (root mean square), with the largest misses on wide gaps. Their differences between two substrates under one metal beat predicting none, though for electrons only narrowly without the gaps of over 5 eV, but those between two metals on one substrate didn't: they were 0.44 eV off against 0.38, though 70% of those measured at 0.2 eV or more had the right sign. The works were compared with those of 62 pairs, mostly from liquid drops on ceramics or glass and then raised by 28% (the median by which the solid metals' calculated surface energies exceed their liquids' measured surface tensions), and were 0.76 J/m² too high on average, most of all on nitrides, SiC and diamond, and their differences were worse than predicting none (1.04 against 0.54 J/m²). The dipole is unchecked. Where two metals' barriers were calculated to differ by 0.65 eV or more, the measured difference was typically a third of that, so a ranking of metals is the calculation's, and may not hold in real contacts. The 25 electron barriers that were calculated at 0.6 eV or less, with 1.5 eV or more for holes, were 0.5 eV too low on average. About a fifth of the library was added after this comparison: most of its magnets, ordered alloys and semimetals, every crystal of over 24 atoms, and those with Pr, Nd or a noble gas. Eleven electron barriers with those metals, seven of them Cr's, were then 0.77 eV off, or 0.43 without Cr on BN, which was 2.2 eV too low. Three more were stopped unfinished.", "properties": {"electron barrier": {"bar": "missed, with an error in a change of substrate of 0.63 eV, against a bar of 0.40 and 1.31 for predicting no change", "least_change_taken_as_resolved": "0.65 eV"}, "hole barrier": {"bar": "missed, with an error in a change of substrate of 0.80 eV, against a bar of 0.40 and 1.71 for predicting no change", "least_change_taken_as_resolved": "0.8 eV"}}, "failed": {"a barrier's change between two metals on one substrate": "an error of 0.44 eV, against a bar of 0.40 and 0.38 for predicting no change", "work of separation": "an error in a change of 1.04 J/m², against a bar of 0.45 and 0.54 for predicting no change"}}, "known_limit": "Against measurements of liquid metals on crystals with a gap, this method's works of separation did worse than predicting no change. They are those of ideal, clean faces, and can be many times the measured ones, above all on diamond, SiC and nitrides. Our DFT code often warns that a k-mesh, which is shifted off Γ, lacks the crystal's symmetry. For 107 bulk crystals with that warning, the HSE06 gaps were within 0.1 eV of VASP's. Its effect on the slabs is untested.", "warnings": ["Only those faces of Bi₂Se₃O₁₀ that have small cells were tried, so it may have one of lower energy.", "Nothing tests how far the two crystals would react in time, or whether this interface could be grown. Other faces, endings or oxygen contents can give very different values."], "caution": "Some of these results are doubtful; see the notes after them.", "substrate": {"formula": "Bi2Se3O10", "space_group": "C2/c", "lattice_lengths_A": [15.754, 7.417, 8.029], "face": "(110)", "cells_in_the_ending": 1, "outer_planes_before_relaxing": "O, O at 0.3 Å, Se at 0.6 Å, O at 1.0 Å (the cut goes through a plane of O₂, and leaves it partly filled, with O)", "on_the_relaxed_bare_face": "each element's outermost atom lies at a depth of 0.0 Å for O, 0.4 Å for Se and 1.9 Å for Bi", "hse06_gap_eV": 4.45, "r2scan_rvv10_gap_without_spin_orbit_coupling_eV": 3.95, "spin_orbit_coupling_included": true, "bare_ionisation_energy_eV": 7.98, "bare_electron_affinity_eV": 3.53}, "film": {"formula": "LaSe", "space_group": "Fm-3m", "lattice_lengths_A": [6.083, 6.083, 6.083], "face": "(100)", "cells_in_the_ending": 1, "outer_planes_before_relaxing": "LaSe, LaSe at 3.0 Å", "on_the_relaxed_bare_face": "each element's outermost atom lies at a depth of 0.0 Å for Se and 0.3 Å for La", "note": "The lattice lengths are the unstrained crystal's, and the bare levels the strained film's.", "bare_work_function_eV": 2.28}, "fit": "7 cells of LaSe(100) on 2 of Bi₂Se₃O₁₀(110), with [01-3] along [1-12], in 131.0 Å² and 236 atoms; the film is strained by +3.5% and −2.3% in the plane and +0.1% along its normal", "values": {"electron_barrier_eV": 0.33, "hole_barrier_eV": 4.12, "work_of_separation_J_per_m2": 1.87, "shortest_distance_across_A": 2.25, "interface_dipole_eV": -1.58}, "standard_errors": {}, "definitions": {"electron_barrier_eV": "The substrate's conduction edge less the Fermi level.", "hole_barrier_eV": "The Fermi level less the substrate's valence edge.", "work_of_separation_J_per_m2": "The energy to part the interface into two relaxed slabs, with the film still strained.", "shortest_distance_across_A": "The shortest distance between an atom of the substrate and one of the film.", "interface_dipole_eV": "How far joining raises the film's levels against the substrate's, from where a common vacuum level puts them."}, "search": ["the learned potential PET-MAD, with D3's dispersion, relaxed 32 placings, and has a work of separation of 1.86 J/m² for this one", "Bi₂Se₃O₁₀ ends, before relaxing and in one cell of its face, in O, O at 0.3 Å, Se at 0.6 Å, O at 1.0 Å (the cut goes through a plane of O₂, and leaves it partly filled, with O)", "LaSe ends, before relaxing and in one cell of its face, in LaSe, LaSe at 3.0 Å"], "other_endings": [], "bonding": "shortest distance across 2.25 Å (La–O, the film's atom first); contacts within 1.17 times their covalent radii and 0.7 Å of both atoms' shortest: La–O 10.7 per nm² at 2.25–2.56 Å", "structure": {"cell_A": [[4.99, 8.159, 0.0], [-11.068, 8.159, 0.0], [0.0, 0.0, 44.8]], "symbols": "O O Se O Bi Se O O O O Se O O O Bi Bi O O O Se O O O O Se Bi O Se O O O O Se O Bi Se O O O O Se O O O Bi Bi O O O Se O O O O Se Bi O Se O O O O Se O Bi Se O O O O Se O O O Bi Bi O O O Se O O O O Se Bi O Se O O O O Se O Bi Se O O O O Se O O O Bi Bi O O O Se O O O O Se Bi O Se O O O O Se O Bi Se O O O O Se O O O Bi Bi O O O Se O O O O Se Bi O Se O O O O Se O Bi Se O O O O Se O O O Bi Bi O O O Se O O O O Se Bi O Se O O La Se La Se La Se La Se La Se La Se La Se La Se La Se La Se La Se La Se La Se La Se La Se La Se La Se La Se La Se La Se La Se La Se La Se La Se La Se La Se La Se La Se", "substrate_atoms": 180, "positions_from_the_learned_potential_A": [[-4.92, 12.13, 6.75], [0.62, 4.83, 7.37], [-0.94, 5.34, 7.17], [-7.79, 12.88, 8.03], [-6.05, 11.59, 8.63], [2.95, 6.4, 8.18], [-6.53, 8.93, 8.52], [-6.6, 15.15, 8.62], [-9.15, 8.04, 8.52], [-1.41, 5.19, 8.91], [-7.99, 8.96, 9.25], [-3.95, 10.49, 9.31], [-8.4, 10.56, 9.26], [2.06, 6.28, 9.67], [1.12, 4.25, 9.82], [-2.17, 6.79, 10.34], [-6.33, 12.92, 10.63], [-3.91, 8.29, 10.99], [-8.04, 8.4, 10.81], [-4.07, 9.92, 10.86], [-0.06, 5.46, 11.41], [0.16, 2.53, 11.68], [2.41, 4.17, 11.73], [-5.59, 10.17, 11.44], [-7.06, 12.59, 12.17], [1.8, 7.69, 12.25], [-7.16, 14.27, 12.69], [-0.03, 4.95, 13.09], [-1.82, 8.02, 13.1], [-1.69, 5.17, 13.4], [-7.43, 9.19, 13.41], [0.73, 6.35, 13.72], [-9.08, 9.42, 13.73], [-5.0, 8.26, 14.13], [-5.97, 14.82, 14.54], [-5.07, 9.92, 14.71], [-6.72, 12.39, 15.06], [-0.37, 1.88, 15.08], [1.61, 3.77, 15.29], [-9.01, 8.92, 15.42], [-8.09, 12.57, 15.97], [-1.12, 5.97, 16.01], [2.9, 6.05, 16.16], [-5.83, 9.61, 16.22], [1.08, 7.64, 16.47], [0.87, 1.93, 16.95], [4.74, 8.13, 17.2], [-0.95, 3.53, 17.26], [-8.0, 11.76, 17.41], [-1.03, 5.17, 17.46], [-8.14, 8.82, 18.0], [0.34, 5.8, 18.13], [2.32, 7.69, 18.34], [-5.44, 13.5, 18.37], [3.98, 7.81, 18.71], [-6.19, 11.07, 18.88], [-4.12, 9.48, 19.3], [-8.06, 8.32, 19.69], [1.22, 3.23, 19.7], [-9.72, 8.54, 20.01], [-7.43, 12.56, 20.02], [-7.3, 9.72, 20.32], [1.98, 4.63, 20.33], [-5.0, 11.63, 20.73], [0.1, 1.87, 21.03], [-5.15, 13.24, 21.32], [4.42, 7.53, 21.7], [-0.43, 5.38, 21.68], [1.76, 7.08, 22.08], [2.0, 4.08, 22.03], [3.16, 7.74, 22.7], [-10.15, 9.21, 23.73], [-5.17, 9.37, 22.88], [-6.03, 12.74, 22.87], [-7.1, 10.66, 22.97], [0.85, 5.42, 23.44], [-0.49, 3.69, 24.18], [-1.01, 7.06, 24.22], [3.37, 6.97, 24.19], [-9.32, 8.26, 24.76], [-8.26, 12.1, 24.5], [-7.74, 8.78, 24.79], [-5.88, 11.05, 24.87], [-10.03, 8.22, 26.28], [-1.34, 2.62, 25.18], [-6.21, 13.45, 25.0], [-1.45, 3.58, 26.62], [2.03, 3.47, 26.01], [1.37, 4.99, 26.39], [-7.66, 11.77, 27.03], [-1.88, 3.97, 6.75], [-2.42, 12.99, 7.37], [-3.98, 13.5, 7.17], [-4.75, 4.72, 8.03], [-3.01, 3.43, 8.63], [-5.07, 6.4, 8.18], [1.5, 8.93, 8.52], [-3.56, 6.99, 8.62], [-1.12, 8.04, 8.52], [-4.44, 13.35, 8.91], [0.04, 8.96, 9.25], [-0.91, 2.33, 9.31], [-0.37, 10.56, 9.26], [-5.97, 6.28, 9.67], [-1.92, 12.41, 9.82], [-5.21, 14.95, 10.34], [-3.29, 4.76, 10.63], [4.12, 8.29, 10.99], [-0.01, 8.4, 10.81], [-1.03, 1.76, 10.86], [-3.1, 13.62, 11.41], [-2.88, 10.69, 11.68], [-5.62, 4.17, 11.73], [-2.55, 2.01, 11.44], [-4.02, 4.43, 12.17], [-6.23, 7.69, 12.25], [-4.12, 6.11, 12.69], [-3.07, 13.11, 13.09], [-9.84, 8.02, 13.1], [-4.73, 13.33, 13.4], [0.6, 9.19, 13.41], [-7.3, 6.35, 13.72], [-1.06, 9.42, 13.73], [3.03, 8.26, 14.13], [-2.93, 6.66, 14.54], [-2.03, 1.76, 14.71], [-3.68, 4.23, 15.06], [-3.41, 10.04, 15.08], [-1.43, 11.93, 15.29], [-0.98, 8.92, 15.42], [-5.05, 4.41, 15.97], [-4.16, 14.13, 16.01], [-5.13, 6.05, 16.16], [2.2, 9.61, 16.22], [-6.95, 7.64, 16.47], [-2.17, 10.09, 16.95], [-3.29, 8.13, 17.2], [-3.99, 11.68, 17.26], [0.03, 11.76, 17.41], [-4.07, 13.33, 17.46], [-0.11, 8.82, 18.0], [-7.69, 5.8, 18.13], [-5.71, 7.69, 18.34], [-2.4, 5.34, 18.37], [-4.05, 7.81, 18.71], [-3.15, 2.91, 18.88], [-1.08, 1.32, 19.3], [-0.03, 8.32, 19.69], [-1.82, 11.39, 19.7], [-1.69, 8.54, 20.01], [-4.39, 4.4, 20.02], [0.73, 9.72, 20.32], [-6.05, 4.63, 20.33], [-1.96, 3.47, 20.73], [-2.91, 10.02, 21.03], [-2.06, 5.18, 21.21], [-3.53, 7.66, 21.78], [-3.57, 13.5, 21.83], [-6.15, 6.92, 22.28], [-1.07, 12.21, 22.02], [-4.81, 7.74, 22.81], [-0.62, 9.36, 22.98], [2.93, 9.36, 22.88], [-2.89, 4.94, 22.69], [1.03, 10.98, 22.68], [-2.16, 13.31, 23.61], [-3.37, 11.41, 23.89], [-4.4, 14.78, 24.28], [-4.39, 7.2, 24.34], [-1.44, 8.74, 24.31], [-5.25, 3.98, 24.34], [-0.48, 9.2, 25.65], [-2.96, 2.94, 24.73], [-2.63, 7.31, 26.77], [-4.19, 10.91, 25.3], [-2.7, 5.83, 25.13], [-4.31, 12.36, 26.23], [-0.12, 11.89, 26.06], [-1.78, 12.06, 26.38], [-4.6, 5.37, 26.44], [1.33, 2.54, 37.75], [-10.38, 7.79, 38.05], [-10.37, 7.79, 34.91], [1.32, 2.54, 34.86], [1.35, 2.54, 31.95], [-10.38, 7.79, 31.77], [-10.33, 7.83, 28.67], [1.19, 2.53, 28.95], [-1.12, 6.04, 37.75], [-1.76, 3.13, 38.05], [-1.76, 3.12, 34.91], [-1.12, 6.04, 34.86], [-1.11, 6.04, 31.94], [-1.77, 3.11, 31.84], [-1.83, 3.07, 28.83], [-0.97, 5.93, 29.0], [2.6, 8.37, 37.75], [1.96, 5.46, 38.05], [1.96, 5.45, 34.91], [2.6, 8.37, 34.86], [2.59, 8.35, 31.88], [1.97, 5.45, 31.78], [2.1, 5.38, 28.69], [2.61, 8.3, 28.66], [-3.57, 9.54, 37.75], [-4.21, 6.62, 38.05], [-4.21, 6.62, 34.91], [-3.57, 9.54, 34.86], [-3.58, 9.54, 31.89], [-4.2, 6.62, 31.69], [-4.15, 6.58, 28.45], [-3.75, 9.6, 28.8], [-4.84, 3.71, 37.75], [-0.49, 8.96, 38.05], [-0.49, 8.95, 34.91], [-4.84, 3.71, 34.86], [-4.86, 3.69, 31.93], [-0.51, 8.94, 31.76], [-1.01, 8.62, 27.83], [0.09, 11.65, 28.99], [-6.02, 13.03, 37.75], [-6.66, 10.12, 38.05], [-6.65, 10.12, 34.91], [-6.02, 13.03, 34.86], [-6.01, 13.04, 31.94], [-6.66, 10.13, 31.76], [-6.77, 10.24, 28.75], [-5.88, 13.14, 28.95], [-7.29, 7.21, 37.75], [-2.94, 12.45, 38.05], [-2.94, 12.45, 34.91], [-7.29, 7.2, 34.86], [-7.3, 7.21, 31.87], [-2.93, 12.46, 31.7], [-2.93, 12.48, 28.42], [-7.24, 7.25, 28.7]], "relaxed_positions_A": [[-4.92, 12.13, 6.75], [0.62, 4.83, 7.37], [-0.94, 5.34, 7.17], [-7.79, 12.88, 8.03], [-6.05, 11.59, 8.63], [2.95, 6.4, 8.18], [-6.53, 8.93, 8.52], [-6.6, 15.15, 8.62], [-9.15, 8.04, 8.52], [-1.41, 5.19, 8.91], [-7.99, 8.96, 9.25], [-3.95, 10.49, 9.31], [-8.4, 10.56, 9.26], [2.06, 6.28, 9.67], [1.12, 4.25, 9.82], [-2.17, 6.79, 10.34], [-6.33, 12.92, 10.63], [-3.91, 8.29, 10.99], [-8.04, 8.4, 10.81], [-4.07, 9.92, 10.86], [-0.06, 5.46, 11.41], [0.16, 2.53, 11.68], [2.41, 4.17, 11.73], [-5.59, 10.17, 11.44], [-7.06, 12.59, 12.17], [1.8, 7.69, 12.25], [-7.16, 14.27, 12.69], [-0.03, 4.95, 13.09], [-1.82, 8.02, 13.1], [-1.69, 5.17, 13.4], [-7.43, 9.19, 13.41], [0.73, 6.35, 13.72], [-9.08, 9.42, 13.73], [-5.0, 8.26, 14.13], [-5.97, 14.82, 14.54], [-5.07, 9.92, 14.71], [-6.72, 12.39, 15.06], [-0.37, 1.88, 15.08], [1.61, 3.77, 15.29], [-9.01, 8.92, 15.42], [-8.09, 12.57, 15.97], [-1.12, 5.97, 16.01], [2.9, 6.05, 16.16], [-5.83, 9.61, 16.22], [1.08, 7.64, 16.47], [0.87, 1.93, 16.95], [4.74, 8.13, 17.2], [-0.95, 3.53, 17.26], [-8.0, 11.76, 17.41], [-1.03, 5.17, 17.46], [-8.14, 8.82, 18.0], [0.34, 5.8, 18.13], [2.32, 7.69, 18.34], [-5.44, 13.5, 18.37], [3.98, 7.81, 18.71], [-6.19, 11.07, 18.88], [-4.12, 9.48, 19.3], [-8.06, 8.32, 19.69], [1.22, 3.23, 19.7], [-9.72, 8.54, 20.01], [-7.43, 12.56, 20.02], [-7.3, 9.72, 20.32], [1.98, 4.63, 20.33], [-5.0, 11.63, 20.73], [0.13, 1.88, 21.11], [-4.97, 13.28, 21.36], [4.48, 7.66, 21.94], [-0.42, 5.37, 21.74], [1.85, 7.04, 22.08], [1.88, 4.02, 21.97], [3.08, 7.93, 22.76], [-9.59, 8.57, 23.87], [-5.04, 9.4, 22.83], [-4.87, 12.96, 23.04], [-6.81, 12.12, 24.13], [1.05, 5.3, 23.54], [-0.84, 3.84, 24.34], [-0.89, 7.02, 24.19], [3.02, 7.67, 24.37], [-8.7, 8.21, 25.16], [-9.14, 11.56, 24.63], [-7.31, 9.09, 25.28], [-4.67, 9.44, 25.7], [-9.52, 8.61, 26.58], [-1.58, 2.51, 25.1], [-6.89, 14.24, 26.04], [-1.74, 3.09, 26.71], [1.26, 3.23, 26.19], [0.79, 4.83, 26.58], [-8.35, 11.39, 27.11], [-1.88, 3.97, 6.75], [-2.42, 12.99, 7.37], [-3.98, 13.5, 7.17], [-4.75, 4.72, 8.03], [-3.01, 3.43, 8.63], [-5.07, 6.4, 8.18], [1.5, 8.93, 8.52], [-3.56, 6.99, 8.62], [-1.12, 8.04, 8.52], [-4.44, 13.35, 8.91], [0.04, 8.96, 9.25], [-0.91, 2.33, 9.31], [-0.37, 10.56, 9.26], [-5.97, 6.28, 9.67], [-1.92, 12.41, 9.82], [-5.21, 14.95, 10.34], [-3.29, 4.76, 10.63], [4.12, 8.29, 10.99], [-0.01, 8.4, 10.81], [-1.03, 1.76, 10.86], [-3.1, 13.62, 11.41], [-2.88, 10.69, 11.68], [-5.62, 4.17, 11.73], [-2.55, 2.01, 11.44], [-4.02, 4.43, 12.17], [-6.23, 7.69, 12.25], [-4.12, 6.11, 12.69], [-3.07, 13.11, 13.09], [-9.84, 8.02, 13.1], [-4.73, 13.33, 13.4], [0.6, 9.19, 13.41], [-7.3, 6.35, 13.72], [-1.06, 9.42, 13.73], [3.03, 8.26, 14.13], [-2.93, 6.66, 14.54], [-2.03, 1.76, 14.71], [-3.68, 4.23, 15.06], [-3.41, 10.04, 15.08], [-1.43, 11.93, 15.29], [-0.98, 8.92, 15.42], [-5.05, 4.41, 15.97], [-4.16, 14.13, 16.01], [-5.13, 6.05, 16.16], [2.2, 9.61, 16.22], [-6.95, 7.64, 16.47], [-2.17, 10.09, 16.95], [-3.29, 8.13, 17.2], [-3.99, 11.68, 17.26], [0.03, 11.76, 17.41], [-4.07, 13.33, 17.46], [-0.11, 8.82, 18.0], [-7.69, 5.8, 18.13], [-5.71, 7.69, 18.34], [-2.4, 5.34, 18.37], [-4.05, 7.81, 18.71], [-3.15, 2.91, 18.88], [-1.08, 1.32, 19.3], [-0.03, 8.32, 19.69], [-1.82, 11.39, 19.7], [-1.69, 8.54, 20.01], [-4.39, 4.4, 20.02], [0.73, 9.72, 20.32], [-6.05, 4.63, 20.33], [-1.96, 3.47, 20.73], [-3.04, 10.02, 21.13], [-2.01, 5.2, 21.24], [-3.58, 7.66, 21.64], [-3.34, 13.69, 21.26], [-6.11, 6.92, 22.44], [-1.13, 12.19, 21.97], [-4.77, 7.8, 22.81], [-0.5, 9.32, 23.02], [2.84, 9.56, 22.48], [-2.89, 4.99, 22.68], [0.92, 11.09, 22.67], [-2.51, 13.3, 23.56], [-3.2, 11.2, 24.28], [-3.3, 14.77, 25.27], [-4.15, 7.2, 24.24], [-1.28, 8.68, 24.36], [-5.35, 4.19, 24.37], [-0.3, 9.09, 25.7], [-3.21, 2.81, 24.72], [-2.47, 7.27, 26.8], [-3.38, 10.5, 25.82], [-2.6, 5.84, 25.08], [-4.27, 11.68, 26.75], [-0.25, 12.04, 26.06], [-1.81, 12.56, 26.49], [-4.39, 5.32, 26.53], [1.22, 2.43, 37.92], [-10.48, 7.68, 38.22], [-10.48, 7.67, 35.07], [1.22, 2.43, 35.03], [1.24, 2.41, 32.11], [-10.48, 7.67, 31.86], [-10.38, 7.75, 28.53], [0.82, 2.43, 29.27], [-1.23, 5.93, 37.92], [-1.86, 3.02, 38.22], [-1.86, 3.01, 35.07], [-1.23, 5.93, 35.03], [-1.22, 5.94, 32.11], [-1.91, 3.0, 32.01], [-2.04, 2.97, 28.93], [-1.14, 5.83, 29.19], [2.49, 8.26, 37.92], [1.85, 5.35, 38.22], [1.86, 5.34, 35.07], [2.49, 8.26, 35.03], [2.45, 8.23, 32.04], [1.87, 5.32, 31.88], [1.99, 5.2, 28.57], [2.38, 8.19, 28.94], [-3.68, 9.43, 37.92], [-4.31, 6.51, 38.22], [-4.31, 6.51, 35.07], [-3.68, 9.42, 35.03], [-3.67, 9.44, 32.05], [-4.3, 6.52, 31.83], [-4.09, 6.58, 28.47], [-3.58, 9.48, 29.07], [-4.95, 3.6, 37.92], [-0.59, 8.84, 38.22], [-0.59, 8.84, 35.07], [-4.95, 3.6, 35.03], [-4.99, 3.6, 32.08], [-0.6, 8.84, 31.95], [-0.88, 8.52, 27.89], [-0.05, 11.61, 29.12], [-6.13, 12.92, 37.92], [-6.76, 10.01, 38.22], [-6.76, 10.01, 35.07], [-6.13, 12.92, 35.03], [-6.11, 12.91, 32.04], [-6.75, 10.03, 31.97], [-6.3, 10.21, 27.16], [-6.03, 12.95, 29.0], [-7.4, 7.1, 37.92], [-3.04, 12.34, 38.22], [-3.04, 12.34, 35.07], [-7.4, 7.09, 35.03], [-7.36, 7.14, 31.99], [-3.04, 12.38, 31.86], [-2.97, 12.47, 28.57], [-7.25, 7.28, 28.91]], "largest_force_eV_per_A": 0.118}, "notes_on_the_results": {"warnings": ["Bi₂Se₃O₁₀'s bare levels, and so the dipole, are those of its partly filled plane, and may be far from a real surface's. So may the line-up, where the crystals hardly bond.", "The joined cell has rearranged, moving an atom of O in Bi₂Se₃O₁₀ by 2.3 Å and an atom of La in LaSe by 1.9 Å, and another search could end elsewhere.", "The crystals have begun to react or mix, and the values include that. These atoms have lost at least half of their shortest bonds to their own crystal, and are bonded to the other: 2 Bi of Bi₂Se₃O₁₀ (from O to La) and 1 O of Bi₂Se₃O₁₀ (from Se to La).", "The comparison with measurements had no search of the whole zone, and took every spin–orbit shift from r²SCAN, so it doesn't test how the edges of Bi₂Se₃O₁₀ are found here."]}, "run_times": ["structure search with the learned potential PET-MAD and D3 (236 atoms): 1,222 s on 16 vCPUs (AMD EPYC).", "r²SCAN+rVV10 potentials and edges of a bulk crystal in our DFT code (30 atoms): 12 s on 16 vCPUs (AMD EPYC).", "HSE06 band edges of a bulk crystal in our DFT code (30 atoms): 10 s on 60 vCPUs (AMD EPYC).", "r²SCAN+rVV10 relaxation of a slab in our DFT code, 4 runs (56 to 236 atoms): 40 to 3,205 s each on 16 vCPUs (AMD EPYC, Intel Xeon).", "r²SCAN+rVV10 single point of a slab in our DFT code, 3 runs (56 to 236 atoms): 51 to 1,082 s each on 16 vCPUs (Intel Xeon).", "HSE06 band edges of Bi₂Se₃O₁₀, at listed points and over the zone, in our DFT code (30 atoms): 31 s on 16 vCPUs (Intel Xeon).", "HSE06 band edges of Bi₂Se₃O₁₀ over the zone, without and with spin–orbit coupling, each started from r²SCAN, in our DFT code (30 atoms): 659 s on 16 vCPUs (Intel Xeon)."]}